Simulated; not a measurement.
{"series": "Thermal ALD from Ru(EtCp)2 and O2", "what_changes": "the film or its face", "about": "These values are gathered from the members' own records, and the series may have further members that aren't given here. A pair of members is compared in the methods that have both. The methods disagree on it if two put it in opposite orders, each by more than any stated margin, and it's otherwise too close to tell if one is within that margin. Signs are counted likewise. A percentage is null where the mean size is within the margin. Agreement between methods doesn't show that they're right.", "quantities": [{"quantity": "the lowest temperature at which the film grows, limited or not, in K", "methods_and_checks": ["Our own mean-field simulations of thermal ALD on one face of the film, every 25 °C from 50 to 650 °C, with rate constants from plane-wave DFT: rev-vdW-DF2's structures and vibrations, and each functional's single points. Doses are 10 Pa of the precursor for 2 s and 100 Pa of each co-reactant for 10 s. optB88-vdW is close kin to rev-vdW-DF2, and RPBE has no dispersion, which can give a molecule a false barrier to landing. The model has only the film's own surface and buries free carbon only where a quantity says so, so it can miss the decomposition that ends a real window. It assumes that by-products never return, so that an uphill cycle can run, that a dose of Si or B limits itself, and that just one layer of a compound film can react in a cycle, and mixes freely. It also assumes that H and a co-reactant's own species don't crowd the precursor's, though in DFT's layers they do. Many windows rest on that, so a note gives rev-vdW-DF2's value with shared crowding where it differs. Each cycle has its own list of steps, whose choice can change a carbon-bearing precursor's growth hundreds of times, and decide whether there is any. A full layer can jam, since a step's products need their whole size in it, which can give a false lack of growth. Growth can be very sensitive to those sizes: making one residue 7% smaller cut one cycle's a hundredfold, and giving fragments that differ only in H their own sizes, in place of one, moved some onsets by over 200 K, in several functionals alike. Growth counts as the film's where it's near its composition, the precursor doesn't go on depositing with its residues, and no one foreign solid stays favoured, with over one atom a nm² of its foreign elements on the face, through all the doses (in unlimited growth, the precursor's) of the last cycle, or of most of the last ones where they swing. One usually is after some dose, so a real film may be impure. Growth doesn't count as self-limited where a longer dose of the precursor, or of a co-reactant with Al or Zn, was found to raise the deposit steeply, to several layers. All four functionals put every checked deposition from a halide, a carbonyl or RuO4 too far uphill, by about half of its enthalpy's mean size, so a lack of growth, or etching, may be false even where they agree. This model missed our pass mark against published processes (70% of each outcome right, and temperatures within 50 K, better than guessing their median and 75% in order). So did an earlier version, whose cases guided its changes. It ran at its own doses, on flat faces, and is fitted to no case, but wasn't built blind to any. Growth counted, self-limited or not, at any temperature that the paper tried, unless one foreign solid stayed favoured. The figures are rev-vdW-DF2's. Its new cases are too few for a pass. Of 6 processes that grew the metal, it grew it in 3, but all of those are just old cases with one more dose. In 6 that grew an oxide or a nitride, it grew no metal, but nothing else either. For 7 precursors, its temperatures of decomposition were a mean 219 K from the published ones (42% of the absolute temperature; +162 K with its sign), or 120 K (23%; +40 K) if their carbon can become graphite, against 85 K for guessing their median. Many of the published ones are only upper bounds, and one is disputed. On the old cases, which are no test of the changes, it grew the metal in 19 of the 24 that did (RPBE in 4, and rev-vdW-DF2 in 2 if every adsorbate crowds every other), and wrongly in 3 of the 11 that didn't. It was off by 78 K (16%; +58 K) in 18 lowest reported temperatures of growth, against 47 K for guessing, and by 267 K (50%; +255 K) in 8 of decomposition, or 126 K (24%; +37 K) with graphite, against 86 K. Temperatures outside 50 to 650 °C count as those ends, and without graphite 9 of the 15 precursors didn't decompose below 650 °C. Most of the processes that grew the metal burn the ligands of Ru, Rh or Ir, and none confirms the model's growth from a chloride, or of a silicide or an aluminide. The model also missed our pass mark on published processes for Co, Cu, Ni, Pt, W and four nitrides, with no silicide or aluminide among them. They were listed beforehand, but the model was then changed after runs on closely related cycles, and a few weren't calculated. In rev-vdW-DF2 it grew the metal in 13 of 15 that did (7 if every adsorbate crowds every other, and 4 in RPBE), though two of those were only a Cu precursor's own decomposition. The count stayed at 13 until more of nitrogen's steps were added, which made it 14, but that came after these results had been seen, so the gain is no test. It grew the metal in just 2 of 12 more that had been set aside as poorer tests. It grew a conducting nitride in 2 of 10 that did, and only from 450 °C. Of 28 that gave an oxide, another nitride or nothing, it wrongly grew the conductor in 11 (4 with that crowding), and nothing in 14. With O₂ or O₃ as the only co-reactant, all 12 processes of Co, Cu, Ni and W really gave oxides, but it gave the metal in 7. It was off by a mean 122 K (23% of the absolute temperature; +89 K with its sign) in 11 lowest reported temperatures of growth, most of all on the nitrides, against 79 K for guessing their median. In 11 temperatures of decomposition, many only bounds and none on Cu or Ni, it was off by 264 K (51%; +264 K), or 135 K (26%; +84 K) with graphite, against 66 K. Those figures count as 650 °C the 2 that didn't grow below that, and the 7 that didn't decompose (1 with graphite)."], "members": [{"member": "Ru(0001)", "note": "None up to 923 K in RPBE. With shared crowding, none. The cycles already deposit from 523 K in rev-vdW-DF2 (solid RuO2), 548 K in r²SCAN+rVV10 (solid RuO2) and 548 K in optB88-vdW (solid RuO2), and only the favouring of that solid keeps this from counting. How much of it would form wasn't calculated. At 350 °C rev-vdW-DF2 favours solid C after Ru(EtCp)2, by 0.61 eV an atom; and RuO2 after O2, by 0.64 eV an atom. The model keeps such atoms on top, for another dose to remove, so a real film may be less pure, or that solid. The precursor's carbon has no sink in the model's main runs, so any that stays shuts the face, and limits the growth by assumption. A lack of deposition by the precursor alone, or a window's upper end, is therefore no sign that it's stable. In the other limit, if its carbon can also become graphite with no barrier, which may be too easy, the precursor alone first goes on depositing at 250 °C in rev-vdW-DF2. Only bare C atoms and chains become graphite, so any other fragments can jam the face, and delay that by over 100 K. RuO2 leaves as fast as its vapour pressure in the model allows at 500 °C in RPBE. That rate is an upper bound, and the pressure can be several powers of ten off, so any etching, onset or end of growth there is unsure. Up to 400 °C the film is etched as RuO4 in only some functionals (350 to 400 °C in RPBE), so that may be their error.", "rev-vdW-DF2": 573.0, "r²SCAN+rVV10": 623.0, "optB88-vdW": 598.0}, {"member": "Ru(10-11)", "note": "None up to 923 K in RPBE. With shared crowding, none. At 300 °C rev-vdW-DF2 favours solid C after Ru(EtCp)2, by 0.45 eV an atom; and RuO2 after O2, by 0.68 eV an atom. The model keeps such atoms on top, for another dose to remove, so a real film may be less pure, or that solid. The precursor's carbon has no sink in the model's main runs, so any that stays shuts the face, and limits the growth by assumption. A lack of deposition by the precursor alone, or a window's upper end, is therefore no sign that it's stable. In the other limit, if its carbon can also become graphite with no barrier, which may be too easy, the precursor alone first goes on depositing at 325 °C in rev-vdW-DF2. Only bare C atoms and chains become graphite, so any other fragments can jam the face, and delay that by over 100 K. RuO3 leaves as fast as its vapour pressure in the model allows at 625 to 650 °C in r²SCAN+rVV10. That rate is an upper bound, and the pressure can be several powers of ten off, so any etching, onset or end of growth there is unsure. Up to 400 °C the film is etched as RuO4 in only some functionals (325 to 400 °C in RPBE), so that may be their error. Near or below the simulated amounts of O*, DFT's layers rebuild the face or react, so their saturation is unsure, and a real face may go on reacting.", "rev-vdW-DF2": 473.0, "r²SCAN+rVV10": 498.0, "optB88-vdW": 473.0}, {"member": "Ru(10-15)", "note": "None up to 923 K in RPBE. With shared crowding, none. At 300 °C rev-vdW-DF2 favours solid RuO2 after O2, by 0.68 eV an atom. The model keeps such atoms on top, for another dose to remove, so a real film may be less pure, or that solid. In the model all sites are alike, and each fragment and top has the best place that was found, so on this face every site can act as the step's edge, and the terraces have no paths of their own. As the precursor lands, a ligand already lets go of much of its hold on the metal, so its binding includes that, and its first barriers aren't those of the whole molecule. Whether a search finds such a form is partly chance, and can make similar precursors' binding differ by over 2 eV. The precursor's carbon has no sink in the model's main runs, so any that stays shuts the face, and limits the growth by assumption. A lack of deposition by the precursor alone, or a window's upper end, is therefore no sign that it's stable. In the other limit, if its carbon can also become graphite with no barrier, which may be too easy, the precursor alone first goes on depositing at 300 °C in rev-vdW-DF2. Only bare C atoms and chains become graphite, so any other fragments can jam the face, and delay that by over 100 K. RuO2 or RuO3 leaves as fast as its vapour pressure in the model allows at 550 to 650 °C in rev-vdW-DF2; 600 to 650 °C in r²SCAN+rVV10; 525 to 650 °C in optB88-vdW; 400 to 575 °C in RPBE. That rate is an upper bound, and the pressure can be several powers of ten off, so any etching, onset or end of growth there is unsure. Up to 400 °C the film is etched as RuO4 in only some functionals (200 to 400 °C in RPBE), so that may be their error. Near or below the simulated amounts of O*, DFT's layers rebuild the face or react, so their saturation is unsure, and a real face may go on reacting.", "rev-vdW-DF2": 448.0, "r²SCAN+rVV10": 473.0, "optB88-vdW": 473.0}], "agreement": {"margin": 25.0, "all methods": {"on_each_member's_sign": {"agree": 3, "disagree": 0}, "on_each_pair's_order": {"agree": 2, "disagree": 0, "too_close_to_tell": 1}}, "r²SCAN+rVV10 against rev-vdW-DF2": {"on_each_member's_sign": {"agree": 3, "disagree": 0}, "on_each_pair's_order": {"agree": 2, "disagree": 0, "too_close_to_tell": 1}, "mean_difference": 33.3, "mean_absolute_difference_as_percent_of_the_mean_size": 6.7, "mean_absolute_difference_in_changes_between_members_as_percent_of_their_mean_size": 20.0}, "optB88-vdW against rev-vdW-DF2": {"on_each_member's_sign": {"agree": 3, "disagree": 0}, "on_each_pair's_order": {"agree": 2, "disagree": 0, "too_close_to_tell": 1}, "mean_difference": 16.7, "mean_absolute_difference_as_percent_of_the_mean_size": 3.3, "mean_absolute_difference_in_changes_between_members_as_percent_of_their_mean_size": 20.0}}}, {"quantity": "the lowest temperature at which one dose of the precursor by itself leaves a C atom a nm² in broken ligands, in K", "methods_and_checks": ["Our own mean-field simulations of thermal ALD on one face of the film, every 25 °C from 50 to 650 °C, with rate constants from plane-wave DFT: rev-vdW-DF2's structures and vibrations, and each functional's single points. Doses are 10 Pa of the precursor for 2 s and 100 Pa of each co-reactant for 10 s. optB88-vdW is close kin to rev-vdW-DF2, and RPBE has no dispersion, which can give a molecule a false barrier to landing. The model has only the film's own surface and buries free carbon only where a quantity says so, so it can miss the decomposition that ends a real window. It assumes that by-products never return, so that an uphill cycle can run, that a dose of Si or B limits itself, and that just one layer of a compound film can react in a cycle, and mixes freely. It also assumes that H and a co-reactant's own species don't crowd the precursor's, though in DFT's layers they do. Many windows rest on that, so a note gives rev-vdW-DF2's value with shared crowding where it differs. Each cycle has its own list of steps, whose choice can change a carbon-bearing precursor's growth hundreds of times, and decide whether there is any. A full layer can jam, since a step's products need their whole size in it, which can give a false lack of growth. Growth can be very sensitive to those sizes: making one residue 7% smaller cut one cycle's a hundredfold, and giving fragments that differ only in H their own sizes, in place of one, moved some onsets by over 200 K, in several functionals alike. Growth counts as the film's where it's near its composition, the precursor doesn't go on depositing with its residues, and no one foreign solid stays favoured, with over one atom a nm² of its foreign elements on the face, through all the doses (in unlimited growth, the precursor's) of the last cycle, or of most of the last ones where they swing. One usually is after some dose, so a real film may be impure. Growth doesn't count as self-limited where a longer dose of the precursor, or of a co-reactant with Al or Zn, was found to raise the deposit steeply, to several layers. All four functionals put every checked deposition from a halide, a carbonyl or RuO4 too far uphill, by about half of its enthalpy's mean size, so a lack of growth, or etching, may be false even where they agree. This model missed our pass mark against published processes (70% of each outcome right, and temperatures within 50 K, better than guessing their median and 75% in order). So did an earlier version, whose cases guided its changes. It ran at its own doses, on flat faces, and is fitted to no case, but wasn't built blind to any. Growth counted, self-limited or not, at any temperature that the paper tried, unless one foreign solid stayed favoured. The figures are rev-vdW-DF2's. Its new cases are too few for a pass. Of 6 processes that grew the metal, it grew it in 3, but all of those are just old cases with one more dose. In 6 that grew an oxide or a nitride, it grew no metal, but nothing else either. For 7 precursors, its temperatures of decomposition were a mean 219 K from the published ones (42% of the absolute temperature; +162 K with its sign), or 120 K (23%; +40 K) if their carbon can become graphite, against 85 K for guessing their median. Many of the published ones are only upper bounds, and one is disputed. On the old cases, which are no test of the changes, it grew the metal in 19 of the 24 that did (RPBE in 4, and rev-vdW-DF2 in 2 if every adsorbate crowds every other), and wrongly in 3 of the 11 that didn't. It was off by 78 K (16%; +58 K) in 18 lowest reported temperatures of growth, against 47 K for guessing, and by 267 K (50%; +255 K) in 8 of decomposition, or 126 K (24%; +37 K) with graphite, against 86 K. Temperatures outside 50 to 650 °C count as those ends, and without graphite 9 of the 15 precursors didn't decompose below 650 °C. Most of the processes that grew the metal burn the ligands of Ru, Rh or Ir, and none confirms the model's growth from a chloride, or of a silicide or an aluminide. The model also missed our pass mark on published processes for Co, Cu, Ni, Pt, W and four nitrides, with no silicide or aluminide among them. They were listed beforehand, but the model was then changed after runs on closely related cycles, and a few weren't calculated. In rev-vdW-DF2 it grew the metal in 13 of 15 that did (7 if every adsorbate crowds every other, and 4 in RPBE), though two of those were only a Cu precursor's own decomposition. The count stayed at 13 until more of nitrogen's steps were added, which made it 14, but that came after these results had been seen, so the gain is no test. It grew the metal in just 2 of 12 more that had been set aside as poorer tests. It grew a conducting nitride in 2 of 10 that did, and only from 450 °C. Of 28 that gave an oxide, another nitride or nothing, it wrongly grew the conductor in 11 (4 with that crowding), and nothing in 14. With O₂ or O₃ as the only co-reactant, all 12 processes of Co, Cu, Ni and W really gave oxides, but it gave the metal in 7. It was off by a mean 122 K (23% of the absolute temperature; +89 K with its sign) in 11 lowest reported temperatures of growth, most of all on the nitrides, against 79 K for guessing their median. In 11 temperatures of decomposition, many only bounds and none on Cu or Ni, it was off by 264 K (51%; +264 K), or 135 K (26%; +84 K) with graphite, against 66 K. Those figures count as 650 °C the 2 that didn't grow below that, and the 7 that didn't decompose (1 with graphite)."], "members": [{"member": "Ru(0001)", "note": "None up to 923 K in RPBE. Perhaps lower in rev-vdW-DF2, r²SCAN+rVV10 and optB88-vdW. The precursor's carbon has no sink in the model's main runs, so any that stays shuts the face, and limits the growth by assumption. A lack of deposition by the precursor alone, or a window's upper end, is therefore no sign that it's stable. In the other limit, if its carbon can also become graphite with no barrier, which may be too easy, the precursor alone first goes on depositing at 250 °C in rev-vdW-DF2. Only bare C atoms and chains become graphite, so any other fragments can jam the face, and delay that by over 100 K.", "rev-vdW-DF2": 323.0, "r²SCAN+rVV10": 323.0, "optB88-vdW": 323.0}, {"member": "Ru(10-11)", "note": "None up to 923 K in RPBE. Perhaps lower in rev-vdW-DF2, r²SCAN+rVV10 and optB88-vdW. The precursor's carbon has no sink in the model's main runs, so any that stays shuts the face, and limits the growth by assumption. A lack of deposition by the precursor alone, or a window's upper end, is therefore no sign that it's stable. In the other limit, if its carbon can also become graphite with no barrier, which may be too easy, the precursor alone first goes on depositing at 325 °C in rev-vdW-DF2. Only bare C atoms and chains become graphite, so any other fragments can jam the face, and delay that by over 100 K.", "rev-vdW-DF2": 323.0, "r²SCAN+rVV10": 323.0, "optB88-vdW": 323.0}, {"member": "Ru(10-15)", "note": "Perhaps lower in rev-vdW-DF2, r²SCAN+rVV10 and optB88-vdW. In the model all sites are alike, and each fragment and top has the best place that was found, so on this face every site can act as the step's edge, and the terraces have no paths of their own. As the precursor lands, a ligand already lets go of much of its hold on the metal, so its binding includes that, and its first barriers aren't those of the whole molecule. Whether a search finds such a form is partly chance, and can make similar precursors' binding differ by over 2 eV. The precursor's carbon has no sink in the model's main runs, so any that stays shuts the face, and limits the growth by assumption. A lack of deposition by the precursor alone, or a window's upper end, is therefore no sign that it's stable. In the other limit, if its carbon can also become graphite with no barrier, which may be too easy, the precursor alone first goes on depositing at 300 °C in rev-vdW-DF2. Only bare C atoms and chains become graphite, so any other fragments can jam the face, and delay that by over 100 K.", "rev-vdW-DF2": 323.0, "r²SCAN+rVV10": 323.0, "optB88-vdW": 323.0, "RPBE": 548.0}], "agreement": {"margin": 25.0, "all methods but RPBE": {"on_each_member's_sign": {"agree": 3, "disagree": 0}, "on_each_pair's_order": {"agree": 0, "disagree": 0, "too_close_to_tell": 3}}, "all methods": {"on_each_member's_sign": {"agree": 3, "disagree": 0}, "on_each_pair's_order": {"agree": 0, "disagree": 0, "too_close_to_tell": 3}}, "r²SCAN+rVV10 against rev-vdW-DF2": {"on_each_member's_sign": {"agree": 3, "disagree": 0}, "on_each_pair's_order": {"agree": 0, "disagree": 0, "too_close_to_tell": 3}, "mean_difference": 0.0, "mean_absolute_difference_as_percent_of_the_mean_size": 0.0, "mean_absolute_difference_in_changes_between_members_as_percent_of_their_mean_size": null}, "optB88-vdW against rev-vdW-DF2": {"on_each_member's_sign": {"agree": 3, "disagree": 0}, "on_each_pair's_order": {"agree": 0, "disagree": 0, "too_close_to_tell": 3}, "mean_difference": 0.0, "mean_absolute_difference_as_percent_of_the_mean_size": 0.0, "mean_absolute_difference_in_changes_between_members_as_percent_of_their_mean_size": null}}}, {"quantity": "the lowest temperature at which the precursor by itself goes on depositing if its carbon can also become graphite with no barrier, in K", "methods_and_checks": ["Our own mean-field simulations of thermal ALD on one face of the film, every 25 °C from 50 to 650 °C, with rate constants from plane-wave DFT: rev-vdW-DF2's structures and vibrations, and each functional's single points. Doses are 10 Pa of the precursor for 2 s and 100 Pa of each co-reactant for 10 s. optB88-vdW is close kin to rev-vdW-DF2, and RPBE has no dispersion, which can give a molecule a false barrier to landing. The model has only the film's own surface and buries free carbon only where a quantity says so, so it can miss the decomposition that ends a real window. It assumes that by-products never return, so that an uphill cycle can run, that a dose of Si or B limits itself, and that just one layer of a compound film can react in a cycle, and mixes freely. It also assumes that H and a co-reactant's own species don't crowd the precursor's, though in DFT's layers they do. Many windows rest on that, so a note gives rev-vdW-DF2's value with shared crowding where it differs. Each cycle has its own list of steps, whose choice can change a carbon-bearing precursor's growth hundreds of times, and decide whether there is any. A full layer can jam, since a step's products need their whole size in it, which can give a false lack of growth. Growth can be very sensitive to those sizes: making one residue 7% smaller cut one cycle's a hundredfold, and giving fragments that differ only in H their own sizes, in place of one, moved some onsets by over 200 K, in several functionals alike. Growth counts as the film's where it's near its composition, the precursor doesn't go on depositing with its residues, and no one foreign solid stays favoured, with over one atom a nm² of its foreign elements on the face, through all the doses (in unlimited growth, the precursor's) of the last cycle, or of most of the last ones where they swing. One usually is after some dose, so a real film may be impure. Growth doesn't count as self-limited where a longer dose of the precursor, or of a co-reactant with Al or Zn, was found to raise the deposit steeply, to several layers. All four functionals put every checked deposition from a halide, a carbonyl or RuO4 too far uphill, by about half of its enthalpy's mean size, so a lack of growth, or etching, may be false even where they agree. This model missed our pass mark against published processes (70% of each outcome right, and temperatures within 50 K, better than guessing their median and 75% in order). So did an earlier version, whose cases guided its changes. It ran at its own doses, on flat faces, and is fitted to no case, but wasn't built blind to any. Growth counted, self-limited or not, at any temperature that the paper tried, unless one foreign solid stayed favoured. The figures are rev-vdW-DF2's. Its new cases are too few for a pass. Of 6 processes that grew the metal, it grew it in 3, but all of those are just old cases with one more dose. In 6 that grew an oxide or a nitride, it grew no metal, but nothing else either. For 7 precursors, its temperatures of decomposition were a mean 219 K from the published ones (42% of the absolute temperature; +162 K with its sign), or 120 K (23%; +40 K) if their carbon can become graphite, against 85 K for guessing their median. Many of the published ones are only upper bounds, and one is disputed. On the old cases, which are no test of the changes, it grew the metal in 19 of the 24 that did (RPBE in 4, and rev-vdW-DF2 in 2 if every adsorbate crowds every other), and wrongly in 3 of the 11 that didn't. It was off by 78 K (16%; +58 K) in 18 lowest reported temperatures of growth, against 47 K for guessing, and by 267 K (50%; +255 K) in 8 of decomposition, or 126 K (24%; +37 K) with graphite, against 86 K. Temperatures outside 50 to 650 °C count as those ends, and without graphite 9 of the 15 precursors didn't decompose below 650 °C. Most of the processes that grew the metal burn the ligands of Ru, Rh or Ir, and none confirms the model's growth from a chloride, or of a silicide or an aluminide. The model also missed our pass mark on published processes for Co, Cu, Ni, Pt, W and four nitrides, with no silicide or aluminide among them. They were listed beforehand, but the model was then changed after runs on closely related cycles, and a few weren't calculated. In rev-vdW-DF2 it grew the metal in 13 of 15 that did (7 if every adsorbate crowds every other, and 4 in RPBE), though two of those were only a Cu precursor's own decomposition. The count stayed at 13 until more of nitrogen's steps were added, which made it 14, but that came after these results had been seen, so the gain is no test. It grew the metal in just 2 of 12 more that had been set aside as poorer tests. It grew a conducting nitride in 2 of 10 that did, and only from 450 °C. Of 28 that gave an oxide, another nitride or nothing, it wrongly grew the conductor in 11 (4 with that crowding), and nothing in 14. With O₂ or O₃ as the only co-reactant, all 12 processes of Co, Cu, Ni and W really gave oxides, but it gave the metal in 7. It was off by a mean 122 K (23% of the absolute temperature; +89 K with its sign) in 11 lowest reported temperatures of growth, most of all on the nitrides, against 79 K for guessing their median. In 11 temperatures of decomposition, many only bounds and none on Cu or Ni, it was off by 264 K (51%; +264 K), or 135 K (26%; +84 K) with graphite, against 66 K. Those figures count as 650 °C the 2 that didn't grow below that, and the 7 that didn't decompose (1 with graphite)."], "members": [{"member": "Ru(0001)", "note": "No temperature can be given in RPBE. With shared crowding, 548 K. The precursor's carbon has no sink in the model's main runs, so any that stays shuts the face, and limits the growth by assumption. A lack of deposition by the precursor alone, or a window's upper end, is therefore no sign that it's stable. In the other limit, if its carbon can also become graphite with no barrier, which may be too easy, the precursor alone first goes on depositing at 250 °C in rev-vdW-DF2. Only bare C atoms and chains become graphite, so any other fragments can jam the face, and delay that by over 100 K.", "rev-vdW-DF2": 523.0, "r²SCAN+rVV10": 523.0, "optB88-vdW": 523.0}, {"member": "Ru(10-11)", "note": "No temperature can be given in RPBE. The precursor's carbon has no sink in the model's main runs, so any that stays shuts the face, and limits the growth by assumption. A lack of deposition by the precursor alone, or a window's upper end, is therefore no sign that it's stable. In the other limit, if its carbon can also become graphite with no barrier, which may be too easy, the precursor alone first goes on depositing at 325 °C in rev-vdW-DF2. Only bare C atoms and chains become graphite, so any other fragments can jam the face, and delay that by over 100 K.", "rev-vdW-DF2": 598.0, "r²SCAN+rVV10": 623.0, "optB88-vdW": 573.0}, {"member": "Ru(10-15)", "note": "In the model all sites are alike, and each fragment and top has the best place that was found, so on this face every site can act as the step's edge, and the terraces have no paths of their own. As the precursor lands, a ligand already lets go of much of its hold on the metal, so its binding includes that, and its first barriers aren't those of the whole molecule. Whether a search finds such a form is partly chance, and can make similar precursors' binding differ by over 2 eV. The precursor's carbon has no sink in the model's main runs, so any that stays shuts the face, and limits the growth by assumption. A lack of deposition by the precursor alone, or a window's upper end, is therefore no sign that it's stable. In the other limit, if its carbon can also become graphite with no barrier, which may be too easy, the precursor alone first goes on depositing at 300 °C in rev-vdW-DF2. Only bare C atoms and chains become graphite, so any other fragments can jam the face, and delay that by over 100 K.", "rev-vdW-DF2": 573.0, "r²SCAN+rVV10": 623.0, "optB88-vdW": 573.0, "RPBE": 773.0}], "agreement": {"margin": 25.0, "all methods but RPBE": {"on_each_member's_sign": {"agree": 3, "disagree": 0}, "on_each_pair's_order": {"agree": 2, "disagree": 0, "too_close_to_tell": 1}}, "all methods": {"on_each_member's_sign": {"agree": 3, "disagree": 0}, "on_each_pair's_order": {"agree": 2, "disagree": 0, "too_close_to_tell": 1}}, "r²SCAN+rVV10 against rev-vdW-DF2": {"on_each_member's_sign": {"agree": 3, "disagree": 0}, "on_each_pair's_order": {"agree": 2, "disagree": 0, "too_close_to_tell": 1}, "mean_difference": 25.0, "mean_absolute_difference_as_percent_of_the_mean_size": 4.4, "mean_absolute_difference_in_changes_between_members_as_percent_of_their_mean_size": 66.7}, "optB88-vdW against rev-vdW-DF2": {"on_each_member's_sign": {"agree": 3, "disagree": 0}, "on_each_pair's_order": {"agree": 2, "disagree": 0, "too_close_to_tell": 1}, "mean_difference": -8.33, "mean_absolute_difference_as_percent_of_the_mean_size": 1.5, "mean_absolute_difference_in_changes_between_members_as_percent_of_their_mean_size": 33.3}}}, {"quantity": "the width of the film's window of self-limited growth up to 400 °C, in K (25 for each temperature in it)", "methods_and_checks": ["Our own mean-field simulations of thermal ALD on one face of the film, every 25 °C from 50 to 650 °C, with rate constants from plane-wave DFT: rev-vdW-DF2's structures and vibrations, and each functional's single points. Doses are 10 Pa of the precursor for 2 s and 100 Pa of each co-reactant for 10 s. optB88-vdW is close kin to rev-vdW-DF2, and RPBE has no dispersion, which can give a molecule a false barrier to landing. The model has only the film's own surface and buries free carbon only where a quantity says so, so it can miss the decomposition that ends a real window. It assumes that by-products never return, so that an uphill cycle can run, that a dose of Si or B limits itself, and that just one layer of a compound film can react in a cycle, and mixes freely. It also assumes that H and a co-reactant's own species don't crowd the precursor's, though in DFT's layers they do. Many windows rest on that, so a note gives rev-vdW-DF2's value with shared crowding where it differs. Each cycle has its own list of steps, whose choice can change a carbon-bearing precursor's growth hundreds of times, and decide whether there is any. A full layer can jam, since a step's products need their whole size in it, which can give a false lack of growth. Growth can be very sensitive to those sizes: making one residue 7% smaller cut one cycle's a hundredfold, and giving fragments that differ only in H their own sizes, in place of one, moved some onsets by over 200 K, in several functionals alike. Growth counts as the film's where it's near its composition, the precursor doesn't go on depositing with its residues, and no one foreign solid stays favoured, with over one atom a nm² of its foreign elements on the face, through all the doses (in unlimited growth, the precursor's) of the last cycle, or of most of the last ones where they swing. One usually is after some dose, so a real film may be impure. Growth doesn't count as self-limited where a longer dose of the precursor, or of a co-reactant with Al or Zn, was found to raise the deposit steeply, to several layers. All four functionals put every checked deposition from a halide, a carbonyl or RuO4 too far uphill, by about half of its enthalpy's mean size, so a lack of growth, or etching, may be false even where they agree. This model missed our pass mark against published processes (70% of each outcome right, and temperatures within 50 K, better than guessing their median and 75% in order). So did an earlier version, whose cases guided its changes. It ran at its own doses, on flat faces, and is fitted to no case, but wasn't built blind to any. Growth counted, self-limited or not, at any temperature that the paper tried, unless one foreign solid stayed favoured. The figures are rev-vdW-DF2's. Its new cases are too few for a pass. Of 6 processes that grew the metal, it grew it in 3, but all of those are just old cases with one more dose. In 6 that grew an oxide or a nitride, it grew no metal, but nothing else either. For 7 precursors, its temperatures of decomposition were a mean 219 K from the published ones (42% of the absolute temperature; +162 K with its sign), or 120 K (23%; +40 K) if their carbon can become graphite, against 85 K for guessing their median. Many of the published ones are only upper bounds, and one is disputed. On the old cases, which are no test of the changes, it grew the metal in 19 of the 24 that did (RPBE in 4, and rev-vdW-DF2 in 2 if every adsorbate crowds every other), and wrongly in 3 of the 11 that didn't. It was off by 78 K (16%; +58 K) in 18 lowest reported temperatures of growth, against 47 K for guessing, and by 267 K (50%; +255 K) in 8 of decomposition, or 126 K (24%; +37 K) with graphite, against 86 K. Temperatures outside 50 to 650 °C count as those ends, and without graphite 9 of the 15 precursors didn't decompose below 650 °C. Most of the processes that grew the metal burn the ligands of Ru, Rh or Ir, and none confirms the model's growth from a chloride, or of a silicide or an aluminide. The model also missed our pass mark on published processes for Co, Cu, Ni, Pt, W and four nitrides, with no silicide or aluminide among them. They were listed beforehand, but the model was then changed after runs on closely related cycles, and a few weren't calculated. In rev-vdW-DF2 it grew the metal in 13 of 15 that did (7 if every adsorbate crowds every other, and 4 in RPBE), though two of those were only a Cu precursor's own decomposition. The count stayed at 13 until more of nitrogen's steps were added, which made it 14, but that came after these results had been seen, so the gain is no test. It grew the metal in just 2 of 12 more that had been set aside as poorer tests. It grew a conducting nitride in 2 of 10 that did, and only from 450 °C. Of 28 that gave an oxide, another nitride or nothing, it wrongly grew the conductor in 11 (4 with that crowding), and nothing in 14. With O₂ or O₃ as the only co-reactant, all 12 processes of Co, Cu, Ni and W really gave oxides, but it gave the metal in 7. It was off by a mean 122 K (23% of the absolute temperature; +89 K with its sign) in 11 lowest reported temperatures of growth, most of all on the nitrides, against 79 K for guessing their median. In 11 temperatures of decomposition, many only bounds and none on Cu or Ni, it was off by 264 K (51%; +264 K), or 135 K (26%; +84 K) with graphite, against 66 K. Those figures count as 650 °C the 2 that didn't grow below that, and the 7 that didn't decompose (1 with graphite)."], "members": [{"member": "Ru(0001)", "note": "With shared crowding, 0 K. The precursor's own deposition leaves 0 K of rev-vdW-DF2's window if its carbon can also become graphite with no barrier. At 350 °C rev-vdW-DF2 favours solid C after Ru(EtCp)2, by 0.61 eV an atom; and RuO2 after O2, by 0.64 eV an atom. The model keeps such atoms on top, for another dose to remove, so a real film may be less pure, or that solid. The precursor's carbon has no sink in the model's main runs, so any that stays shuts the face, and limits the growth by assumption. A lack of deposition by the precursor alone, or a window's upper end, is therefore no sign that it's stable. In the other limit, if its carbon can also become graphite with no barrier, which may be too easy, the precursor alone first goes on depositing at 250 °C in rev-vdW-DF2. Only bare C atoms and chains become graphite, so any other fragments can jam the face, and delay that by over 100 K. RuO2 leaves as fast as its vapour pressure in the model allows at 500 °C in RPBE. That rate is an upper bound, and the pressure can be several powers of ten off, so any etching, onset or end of growth there is unsure. Up to 400 °C the film is etched as RuO4 in only some functionals (350 to 400 °C in RPBE), so that may be their error.", "rev-vdW-DF2": 125.0, "r²SCAN+rVV10": 75.0, "optB88-vdW": 100.0, "RPBE": 0.0}, {"member": "Ru(10-11)", "note": "With shared crowding, 0 K. The precursor's own deposition leaves 125 K of rev-vdW-DF2's window if its carbon can also become graphite with no barrier. At 300 °C rev-vdW-DF2 favours solid C after Ru(EtCp)2, by 0.45 eV an atom; and RuO2 after O2, by 0.68 eV an atom. The model keeps such atoms on top, for another dose to remove, so a real film may be less pure, or that solid. The precursor's carbon has no sink in the model's main runs, so any that stays shuts the face, and limits the growth by assumption. A lack of deposition by the precursor alone, or a window's upper end, is therefore no sign that it's stable. In the other limit, if its carbon can also become graphite with no barrier, which may be too easy, the precursor alone first goes on depositing at 325 °C in rev-vdW-DF2. Only bare C atoms and chains become graphite, so any other fragments can jam the face, and delay that by over 100 K. RuO3 leaves as fast as its vapour pressure in the model allows at 625 to 650 °C in r²SCAN+rVV10. That rate is an upper bound, and the pressure can be several powers of ten off, so any etching, onset or end of growth there is unsure. Up to 400 °C the film is etched as RuO4 in only some functionals (325 to 400 °C in RPBE), so that may be their error. Near or below the simulated amounts of O*, DFT's layers rebuild the face or react, so their saturation is unsure, and a real face may go on reacting.", "rev-vdW-DF2": 225.0, "r²SCAN+rVV10": 200.0, "optB88-vdW": 225.0, "RPBE": 0.0}, {"member": "Ru(10-15)", "note": "With shared crowding, 0 K. The precursor's own deposition leaves 125 K of rev-vdW-DF2's window if its carbon can also become graphite with no barrier. At 300 °C rev-vdW-DF2 favours solid RuO2 after O2, by 0.68 eV an atom. The model keeps such atoms on top, for another dose to remove, so a real film may be less pure, or that solid. In the model all sites are alike, and each fragment and top has the best place that was found, so on this face every site can act as the step's edge, and the terraces have no paths of their own. As the precursor lands, a ligand already lets go of much of its hold on the metal, so its binding includes that, and its first barriers aren't those of the whole molecule. Whether a search finds such a form is partly chance, and can make similar precursors' binding differ by over 2 eV. The precursor's carbon has no sink in the model's main runs, so any that stays shuts the face, and limits the growth by assumption. A lack of deposition by the precursor alone, or a window's upper end, is therefore no sign that it's stable. In the other limit, if its carbon can also become graphite with no barrier, which may be too easy, the precursor alone first goes on depositing at 300 °C in rev-vdW-DF2. Only bare C atoms and chains become graphite, so any other fragments can jam the face, and delay that by over 100 K. RuO2 or RuO3 leaves as fast as its vapour pressure in the model allows at 550 to 650 °C in rev-vdW-DF2; 600 to 650 °C in r²SCAN+rVV10; 525 to 650 °C in optB88-vdW; 400 to 575 °C in RPBE. That rate is an upper bound, and the pressure can be several powers of ten off, so any etching, onset or end of growth there is unsure. Up to 400 °C the film is etched as RuO4 in only some functionals (200 to 400 °C in RPBE), so that may be their error. Near or below the simulated amounts of O*, DFT's layers rebuild the face or react, so their saturation is unsure, and a real face may go on reacting.", "rev-vdW-DF2": 250.0, "r²SCAN+rVV10": 225.0, "optB88-vdW": 225.0, "RPBE": 0.0}], "agreement": {"margin": 25.0, "all methods but RPBE": {"on_each_member's_sign": {"agree": 3, "disagree": 0}, "on_each_pair's_order": {"agree": 2, "disagree": 0, "too_close_to_tell": 1}}, "all methods": {"on_each_member's_sign": {"agree": 0, "disagree": 0, "too_close_to_tell": 3}, "on_each_pair's_order": {"agree": 0, "disagree": 0, "too_close_to_tell": 3}}, "r²SCAN+rVV10 against rev-vdW-DF2": {"on_each_member's_sign": {"agree": 3, "disagree": 0}, "on_each_pair's_order": {"agree": 2, "disagree": 0, "too_close_to_tell": 1}, "mean_difference": -33.3, "mean_absolute_difference_as_percent_of_the_mean_size": 16.7, "mean_absolute_difference_in_changes_between_members_as_percent_of_their_mean_size": 20.0}, "optB88-vdW against rev-vdW-DF2": {"on_each_member's_sign": {"agree": 3, "disagree": 0}, "on_each_pair's_order": {"agree": 2, "disagree": 0, "too_close_to_tell": 1}, "mean_difference": -16.7, "mean_absolute_difference_as_percent_of_the_mean_size": 8.3, "mean_absolute_difference_in_changes_between_members_as_percent_of_their_mean_size": 20.0}, "RPBE against rev-vdW-DF2": {"on_each_member's_sign": {"agree": 0, "disagree": 0, "too_close_to_tell": 3}, "on_each_pair's_order": {"agree": 0, "disagree": 0, "too_close_to_tell": 3}, "mean_difference": -200.0, "mean_absolute_difference_as_percent_of_the_mean_size": 100.0, "mean_absolute_difference_in_changes_between_members_as_percent_of_their_mean_size": 100.0}}}]}